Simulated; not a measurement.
{"what": "One Ne atom of 25 eV hits Si(100)-(2×1), with one Br on each dimer atom, along the normal, as an ion from a plasma would", "aimed_at": "a point 0.1 Å from the highest Si atom", "series": "Other records change one of the energy, the projectile, the angle, the aim and the surface.", "method": "Born–Oppenheimer dynamics on r²SCAN forces from plane-wave PAW DFT in VASP, at a cutoff of 400 eV, with the PAW files Si_GW, H_GW, Br_GW and Ne_GW, the Γ point, Gaussian smearing of 0.08 eV and no dipole correction. Our script moved the atoms by velocity Verlet, with a varying time step. The slab was relaxed in r²SCAN, to forces of 0.04 eV/Å, and starts at rest, with no thermal or zero-point motion. The Ne arrives as a neutral atom with 25 eV far from the surface, and stands for an ion that has been neutralised on its way in. The atoms at the slab's back are on weak springs, with friction and a mass of at least 16 daltons, so that they take up the shock as a deep solid would. Atoms over 6.1 Å to the side of the first contact have a weaker friction, which takes up what would have spread sideways, unless the projectile has touched them or they're off their sites. Spin-polarised states are tried as atoms come loose. They're also tried every 70 steps while a bond is broken. If a trial's state is lower, and the atom or group that gains the moment is loose, that gets the difference back as motion, having been pulled back by too high a state. Otherwise the difference is lost. Whatever comes clear of the slab is taken out of the cell, and its energy is corrected for the rest of its way by calculating it and the slab apart. The run ends 60 fs after the last atom had 1 eV or was on its way out, or at a limit of time or steps. It goes on for up to 510 fs after the hardest collision while a halogen, or a projectile heavier than He, is driven in and most of the energy is potential, since it may then rebound. If a bond has changed, an atom other than H is over 2 Å from its place, or the slab has gained or lost an atom, it's then relaxed with its back held, which is a sudden quench.", "surface": "The slab was cut from the bulk crystal, with 7 atomic layers and an H-capped back. The lowest 2 layers and their H are held. For this impact it was repeated sideways, to 2 times the area and thickened by 2.7 Å of its crystal. The cell is Si₁₄₄Br₁₆H₃₂, over 236 Å², and 13.7 Å thick. Here only 64 atoms count as its back, and the rest are free.", "known_errors": "This is one trajectory, and no yield or mean. The first collision changes smoothly with the aim and the energy, but what leaves and what damage stays can change wholly with a shift of a few tenths of an Å, as a real surface's vibrations would bring. The surface is undamaged, where one under a plasma is soon disordered. The electrons stay in their ground state, so an ion's neutralisation energy and any heating of the electrons are left out. Along the part of its path that lies no more than 1 Å outside the slab, Lindhard and Scharff's formula puts the projectile's loss to them at 0.5 eV (2% of its energy), which is only a rough guide for so slow an atom. The usual cells' sizes and frictions were tested with the learned potential NEP89 and a ZBL repulsion, on 780 impacts of Ar at 25 to 75 eV on 13 surfaces, against cells of about 800 to 1,500 atoms, which for the amorphous ones were wider but no deeper. The projectile's fate was the same in 97%, and the energy that it kept differed by a mean 0.4% of the impact's. Where either cell lost an atom off its top, both lost as many in about 70%. The counts of broken bonds differed by 28% of their mean. This sort of impact hasn't been checked against measurements.", "depths": "Depths count down from the host's top, which is the highest atom of its own elements in the slab at rest, outside any loose molecule, and are negative above that. Bonds are judged by distance.", "first_atoms_near_the_line_of_flight_in_r²SCAN": [{"atom": "Br", "depth_Å": -2.1, "off_the_line_by_Å": 0.77, "bonded_to": "1 Si", "its_shortest_bond_Å": 2.22, "Bader_charge_e": -0.65}, {"atom": "Si", "depth_Å": 0.01, "off_the_line_by_Å": 0.1, "bonded_to": "3 Si and 1 Br", "its_shortest_bond_Å": 2.22, "Bader_charge_e": 0.57}, {"atom": "Si", "depth_Å": 1.21, "off_the_line_by_Å": 1.95, "bonded_to": "4 Si", "its_shortest_bond_Å": 2.35}, {"atom": "Si", "depth_Å": 4.02, "off_the_line_by_Å": 1.17, "bonded_to": "4 Si", "its_shortest_bond_Å": 2.33}], "outcome_in_r²SCAN": "The Ne is reflected, and keeps 9.25 eV (37.0% of its energy). Nothing else leaves within 499 fs. Once relaxed, atoms of the slab that have moved by over 1 Å: 2 Br (the deepest began 2.1 Å above the host's top). The furthest move is 3.52 Å. Bonds between its remaining atoms that are broken: 1 Si–Br and 1 Si–Si. New ones: 2 Si–Br (2.36 to 2.42 Å).", "the_trajectory_in_r²SCAN": {"fs": 499, "steps": 202, "the_projectile's_greatest_depth_Å": -2.81, "its_closest_approaches_Å": {"Br": 1.4, "Si": 2.93}, "falls_to_a_lower_electronic_state": ["0.23 eV at 133 fs"], "what_came_clear": [{"what": "Ne", "through": "the top", "clear_after_fs": 72, "kinetic_energy_far_away_eV": 9.25, "degrees_from_the_normal": 37, "turned_by_degrees": 143, "cost_of_the_rest_of_its_way_when_taken_out_eV": 0.0}], "greatest_kinetic_energy_of_one_of_the_slab's_atoms_eV": {"Si": {"in_the_trajectory": 0.72, "from_a_head-on_collision_of_two_free_atoms": 24.33}, "Br": {"in_the_trajectory": 8.43, "from_a_head-on_collision_of_two_free_atoms": 16.1}}, "where_the_energy_is_at_the_end_eV": {"the_motion_of_all_that_left": 9.25, "the_motion_of_all_that_stayed": 3.75, "potential_energy": 8.15, "taken_up_by_friction": 3.59, "lost_in_changes_of_electronic_state": 0.23, "lost_by_the_total's_error": 0.04}, "some_steps": {"columns": ["fs", "the projectile's depth, Å", "its kinetic energy, eV", "its nearest atom, Å", "the slab's kinetic energy, eV", "the potential energy, eV"], "rows": [[0.8, -5.37, 24.99, "Br 3.37", 0.0, 0.01], [5.0, -4.72, 24.9, "Br 2.74", 0.0, 0.11], [9.3, -4.07, 23.71, "Br 2.13", 0.01, 1.26], [13.8, -3.43, 16.2, "Br 1.58", 0.28, 8.47], [17.3, -3.09, 8.07, "Br 1.40", 2.14, 14.86], [21.1, -2.9, 9.99, "Br 1.59", 6.17, 8.76], [27.1, -2.82, 13.94, "Br 2.19", 8.53, 2.45], [33.1, -2.81, 7.99, "Br 1.66", 8.96, 7.98], [42.5, -3.17, 7.04, "Br 1.90", 13.83, 4.0], [49.8, -3.7, 9.1, "Br 2.69", 14.4, 1.4], [63.7, -4.74, 9.25, "Br 3.52", 13.07, 2.61], [70.6, -5.26, 9.25, "Br 3.76", 12.32, 3.35], [112.1, null, null, null, 7.04, 8.56], [490.1, null, null, null, 3.86, 8.11]]}}, "the_hardest_collision": {"about": "The step with the greatest force on the projectile, before anything had left. Its potential energy counts from the slab at rest and the projectile far away, and is a single point in each method on r²SCAN's structures. ", "fs": 17.3, "depth_Å": -3.09, "nearest_atom": "Br", "distance_Å": 1.4, "r²SCAN_force_eV_per_Å": 42.5, "the_projectile's_kinetic_energy_eV": 8.07, "potential_energy_eV": {"r²SCAN": 14.86, "r²SCAN+rVV10": 14.78, "PBEsol": 14.25, "RPBE": 15.1}, "the_methods'_spread": "0.85 eV, which is 3% of the impact's energy"}, "afterwards": {"about": "The slab was relaxed in r²SCAN to forces of 0.02 eV/Å, which can leave a few tenths of an eV of strain. The lasting energy is that of this slab, and of each atom or group that was taken out, relaxed and at rest, over the untouched slab's and the free projectile's. The other methods' are single points on r²SCAN's structures. One k-point couples the damage to its periodic images, so each method's value includes +0.16 eV, by which a shifted 2×2 mesh changes r²SCAN's on the same structures.", "lasting_energy_eV (negative is downhill)": {"r²SCAN": 3.11, "r²SCAN+rVV10": 3.02, "PBEsol": 2.6, "RPBE": 3.21}, "methods_on_its_sign": "they agree", "starting_places_with_no_like_atom_within_1_Å": "2 Br", "the_furthest_moves_of_over_1_Å": ["Br from -0.61 0.48 2.10 to -3.34 1.97 0.46", "Br from -3.31 3.18 2.10 to -3.25 4.60 2.62"]}, "starting_structure": {"about": "36 atoms at and beneath the first contact, relaxed in r²SCAN. All places are in Cartesian Å, with x and y from the aim, and z from the host's top. The line of flight crosses x = y = 0 at z = -0.01.", "cell": [[10.872, 10.872, 0.0], [-10.872, 10.872, 0.0], [0.0, 0.0, 27.7]], "r²SCAN_gap_on_these_k-points_eV": 1.2, "atoms": ["Br -0.61 0.48 2.10", "Br 2.13 -2.26 2.10", "Br 2.12 3.19 2.10", "Br -3.32 -2.24 2.10", "Br -3.31 3.18 2.10", "Br 4.85 0.46 2.10", "Br -0.59 -4.98 2.10", "Si -0.09 -0.03 -0.01", "Si 1.61 -1.74 0.00", "Si 2.62 2.68 -0.01", "Si -2.81 -2.75 -0.01", "Si 4.33 0.98 0.00", "Si -1.10 -4.46 0.00", "Si -3.82 3.69 0.00", "Si 3.41 -0.82 -1.20", "Si 0.69 -3.54 -1.20", "Si -2.02 4.61 -1.20", "Si -4.74 1.90 -1.20", "Si 0.83 1.76 -1.21", "Si -1.89 -0.96 -1.21", "Si 3.55 4.48 -1.21", "Si -4.61 -3.67 -1.21", "Si -0.60 3.19 -2.45", "Si -3.32 0.47 -2.45", "Si 4.84 -2.25 -2.45", "Si 2.12 -4.96 -2.45", "Si 2.12 0.47 -2.69", "Si -0.59 -2.25 -2.69", "Si -1.96 1.83 -3.84", "Si 0.76 4.55 -3.84", "Si -4.67 -0.89 -3.84", "Si 3.48 1.83 -4.02", "Si -1.95 -3.61 -4.02", "Si 0.76 -0.89 -4.02", "Si -0.62 0.49 -5.29", "Si 2.15 -2.28 -5.29"]}, "run_times": ["r²SCAN relaxation in VASP (192 atoms): 1,240 s on 32 vCPUs (AMD EPYC).", "single points of a free atom or molecule in VASP, in several spin states (r²SCAN) (1 atoms): 35 s on 16 vCPUs (AMD EPYC).", "a leg of a r²SCAN trajectory in VASP, 4 runs (193 atoms): 1,554 to 7,328 s each on 32 vCPUs (AMD EPYC, Intel Xeon).", "single points in VASP (r²SCAN, r²SCAN+rVV10, PBEsol, RPBE), 3 runs (192 to 193 atoms): 563 to 982 s each on 32 vCPUs (AMD EPYC).", "single points of a free atom or molecule in VASP, in several spin states (r²SCAN, r²SCAN+rVV10, PBEsol, RPBE) (1 atoms): 72 s on 16 vCPUs (AMD EPYC).", "r²SCAN relaxation in VASP, after an impact (192 atoms): 2,134 s on 32 vCPUs (AMD EPYC).", "single point in VASP (r²SCAN), 2 runs (192 atoms): 442 to 621 s each on 32 vCPUs (AMD EPYC, Intel Xeon).", "r²SCAN single point in VASP, with Bader's charges by critic2 (192 atoms): 284 s on 32 vCPUs (AMD EPYC)."]}